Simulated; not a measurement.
{"film": "amorphous InGaZnO₄ (cooled at 3 K/ps)", "defect": "one added O", "series": "Added O atoms in amorphous InGaZnO₄ (cooled at 3 K/ps), from site to site", "method": "Plane-wave PAW DFT in our DFT code, at the one k-point (¼, ¼, ¼) and at the film's own fixed lattice. r²SCAN found the structures, with the middle of a smooth cutoff at 330 eV in the searches and then at 540 eV. HSE06, DD-PBE0 and HISS are single points at those structures, at 510 eV. DD-PBE0 has 1/ε∞ = 0.275 of exact exchange, by the film's calculated ε∞, and HISS is a double range-separated hybrid. An even number of electrons was relaxed without spin, and then tested for a lower magnetic state in r²SCAN, but in the hybrids only at a peroxide's saddles with a narrow gap. \"HSE06, relaxed\" is no single point, but has each structure converged again in HSE06. At each charge DFT relaxed starting structures about the site. Where a first round of those gave a form of the wanted sort, with an even number of electrons, a learned potential proposed more. The lowest form of that sort was taken, which needn't be the lowest in the cell. Where hops were searched, it then settled, step by step, into any lower minimum that it reaches with its charge kept, either over less than 0.2 eV or, if that minimum is no hop away, by a way no higher than its lowest hop. The film wasn't annealed about it. At −2 the added O is an oxide ion like the rest, and is taken to be the one that is left over when all O are matched to the perfect film's sites by the least movement. At 0 two O are bonded, as a peroxide. The first starts lay within about 3.5 Å of the chosen O, and were followed wherever they relaxed to. The charge −1, which has one hole within 4.2 Å of the added O, was searched from their forms. A single hole counts as trapped if two atoms have at least 0.45 of its spin in r²SCAN, by Hirshfeld's moments. r²SCAN tends to spread a hole, and to distort the film too little about it. It may find none where a hybrid would, and the hybrids' single points may bind one too weakly. That, or a missed form, would make the correlation energy U too low. So a hole was also relaxed in HSE06 directly, with the metals pushed back from one O near the defect, and the spin set there. It began from r²SCAN's lowest minimum, or from the form with no hole, and r²SCAN's starts may include its result. In \"HSE06, relaxed\", levels and comparisons between sites take the lower of the two forms, unless that hole went over 4.2 Å away. Where it's over 0.1 eV the lower, those comparisons leave out the other methods' values that involve this charge, as a film's means always do. They leave out those values in every method where HSE06's hole didn't stay at the defect, and r²SCAN's lies over 0.2 eV above one that spread or went elsewhere. A hop moves the defect by over 1.5 Å, or changes which anions are bonded to each other. It keeps its charge all the way, and in r²SCAN has a barrier back of at least 0.15 eV. Ways on which the charge leaves for a band weren't aimed at, and don't count. An oxide ion often moves by pushing on the next, so any O within 3 Å of it may make that move. But where the spare's own place moves no more than 1.5 Å, it's called a rearrangement, and isn't ranked among the ion's hops. A peroxide's paths were searched without spin, so a lower one on which its two holes part would be missed. A hop's barrier is r²SCAN's highest saddle over the start, with no zero-point energy or correction for images. Where it has several, those within 0.1 eV of that one were tested too, and some lower ones, as where its prefactor is large. So was every saddle at which a peroxide's bond is over 1.6 Å long, or shared with a third O, as the hybrids raise those. Its rate adds the waiting time over any of them that lengthens the wait by a quarter or more in some method. An untested one may still be the slowest. A rate is along that one way, and counts no time in any minimum but the start. A hop's end may fall further. A single hop may be undone, so these aren't the activation energies of diffusion. Climbing-image nudged elastic bands (NEBs) ran towards the likeliest neighbouring minima. A saddle was sought at each hump, and any that converged was relaxed down both sides, until saddles, or NEBs with no hump, joined the two ends, or a few rounds had run. The lowest hops found are given, with each sort of end in turn. Rates are from harmonic transition-state theory with quantum modes and no thermal expansion, times Skodje and Truhlar's tunnelling factor for a parabolic barrier. A prefactor is one saddle's rate divided by exp(−barrier/kT), so it includes the zero-point energy, which the barrier leaves out. Every method's rate has r²SCAN's prefactor, in which any other mode within 15 cm⁻¹ of zero counts as 15. The modes are the whole cell's, at the lower cutoff. Structures and charges are r²SCAN's. A way that was still unjoined after a few rounds of NEBs was dropped, unless those put it under every joined hop, in which case more were run. In, Ga and Zn count as bonded to O, F or N within 2.65, 2.35 and 2.5 Å, and to Cl within 0.35 more. Two anions are bonded within 2.1 Å, or 2.3 with Cl. A metal's count of O leaves out an added O₂. Its bond to O is broken or made if it passes that length by 0.15 Å on both sides.", "film's_making": "The film is modelled by 8 cubic, periodic and stoichiometric cells of 168 atoms, with no surface and no hydrogen of their own. A learned potential cooled each from a melt, at 3 K/ps from 1,900 to 700 K, at no pressure. r²SCAN relaxed the cells to zero pressure, though a cube keeps a shear stress of about 1 GPa, and aged them: it put a vacancy (neutral, and +2) or a proton at each O, or a hydride beside each metal atom, relaxed, undid that and relaxed again, and kept any form that was over 0.04 eV lower with no O–O or metal–metal bond. A wider search can still find lower ones. A sputtered or ALD film isn't made so, and its structure may differ.", "known_errors": "At 14 sites of seven such defects in two compositions, r²SCAN's search was repeated with about twice the starts and paths. Two, of F and Cl in an O's place, found lower starts and hadn't ended. Of the others' 14 lowest barriers, eight stayed within 0.05 eV, and six fell, by 3 to 23%, so a lower hop is often missed. Converged again in cells four times as large, in r²SCAN at the lower cutoff, 13 barriers moved by 0.06 eV (root mean square; 4% of their mean), and one of them by about 20%. Another, which moves 26 atoms, didn't converge there. At the same structures, 94 r²SCAN barriers, none of them O₂'s, differed in VASP by 0.05 eV (root mean square; 4% of their mean), and the oxide ion's by 9%. Against the RPA at the same structures, 131 barriers of F, Cl, N₂ and the oxide ion differed by 8% in r²SCAN, 4% in HSE06, 5% in DD-PBE0 and 14% in HISS (root mean squares, over their mean of 1.3 eV). But 31 of a peroxide were on average 5% under the RPA's in r²SCAN, and 28% over it in HSE06, 33% in DD-PBE0 and 55% in HISS. These defects' prefactors weren't tested, and nor was the harmonic approximation.", "lab_check": "We know of no measured barrier or rate that is surely this defect's, so these values are unchecked.", "cell": {"atoms": "In24 Ga24 Zn24 O96", "side_Å": 12.88, "film's_density_g/cm³": 5.88}, "site": "cell 5, site 112, an O that was chosen at random, apart from its cell's others", "charges": [{"charge": "−2", "start": {"it_is": "an oxide ion", "its_anions": [{"atom": "O", "its_metals_(and_how_many_O_each_has)": "Zn at 2.00 Å (5 O), In at 2.09 Å (6 O), In at 2.22 Å (6 O), Zn at 2.22 Å (4 O), Ga at 2.29 Å (5 O)", "Bader_charge_e": -1.31}]}, "other_charges'_lowest_forms,_with_electrons_at_the_conduction_edge": {"0": {"away_Å": 1.9, "over_this_start,_with_that_move_but_no_barrier_eV": {"r²SCAN": 1.25, "HSE06": 1.49, "DD-PBE0": 2.28, "HISS": 2.27, "HSE06, relaxed": 1.54}}, "−1": {"away_Å": 0.1, "over_this_start,_with_that_move_but_no_barrier_eV": {"r²SCAN": 0.85, "HSE06": 1.33, "DD-PBE0": 1.78, "HISS": 1.97, "HSE06, relaxed": 1.36}}}, "search": "22 relaxations at neighbouring places, 12 NEBs and 14 saddles, some of which may be the same", "hops": [{"hop": "the spare oxide ion moves on", "the_spare's_place_moves,_whichever_O_takes_it,_by_Å": 4.11, "saddles_on_the_way": 2, "film's_change": {"furthest_move": "O by 2.09 Å", "move_over_0.5_Å": "7 O, 1 Zn, 1 In and 2 Ga", "bonds_broken": "3 In–O, 1 Ga–O and 5 Zn–O", "bonds_made": "2 Ga–O and 6 Zn–O"}, "saddle": {"its_unstable_mode_moves_most": "O", "moving_O's_metals": "Ga at 1.94 Å (5 O), In at 2.06 Å (6 O), Zn at 2.39 Å (4 O), Zn at 2.41 Å (5 O)", "atoms_within_3.5_Å_of_the_moving_O_xyz": "O 0.00 0.00 0.00; Ga 0.03 -1.87 0.52; In -0.70 -0.47 -1.88; Zn -1.33 0.02 1.98; Zn 2.25 -0.55 -0.67; O 0.86 -2.08 -1.19; O 0.07 -1.13 2.42; O -1.72 1.76 1.33; O -1.87 -2.31 0.10; O 1.60 1.81 1.79; O 2.45 -1.30 1.17; Zn 0.00 2.75 1.40; O -1.19 1.82 -2.34; O -2.79 -0.40 -1.67; In -2.27 2.31 -0.61; Zn -3.24 -0.77 0.27", "imaginary_wavenumber_cm⁻¹": 114}, "end": {"it_is": "an oxide ion", "its_anions": [{"atom": "O", "its_metals_(and_how_many_O_each_has)": "Ga at 1.90 Å (5 O), Zn at 1.92 Å (5 O), Zn at 1.98 Å (6 O)", "Bader_charge_e": -1.29}]}, "end_over_the_start_eV": {"r²SCAN": -0.08, "HSE06": -0.07, "DD-PBE0": -0.07, "HISS": -0.08, "HSE06, relaxed": -0.07}, "barrier_eV": {"r²SCAN": 0.67, "HSE06": 0.68, "DD-PBE0": 0.69, "HISS": 0.76, "HSE06, relaxed": 0.68}, "barrier's_range_across_methods": {"eV": 0.09, "percent_of_their_mean": 13}, "zero-point_change_eV": -0.03, "rates": {"100 °C": {"prefactor_THz": 36.0, "log10_of_the_rate_per_second": {"r²SCAN": 4.5, "HSE06": 4.3, "DD-PBE0": 4.2, "HISS": 3.3, "HSE06, relaxed": 4.3}, "range_in_decades": 1.2}, "250 °C": {"prefactor_THz": 35.0, "log10_of_the_rate_per_second": {"r²SCAN": 7.1, "HSE06": 7.0, "DD-PBE0": 6.9, "HISS": 6.3, "HSE06, relaxed": 7.0}, "range_in_decades": 0.8}, "400 °C": {"prefactor_THz": 34.0, "log10_of_the_rate_per_second": {"r²SCAN": 8.5, "HSE06": 8.4, "DD-PBE0": 8.4, "HISS": 7.9, "HSE06, relaxed": 8.4}, "range_in_decades": 0.7}}}, {"hop": "the spare oxide ion moves on", "the_spare's_place_moves,_whichever_O_takes_it,_by_Å": 2.9, "saddles_on_the_way": 1, "film's_change": {"furthest_move": "O by 1.86 Å", "move_over_0.5_Å": "6 O, 5 Zn and 1 Ga", "bonds_broken": "6 Zn–O", "bonds_made": "2 In–O and 6 Zn–O"}, "saddle": {"its_unstable_mode_moves_most": "O", "moving_O's_metals": "Zn at 1.85 Å (4 O), In at 2.05 Å (6 O), Zn at 2.23 Å (5 O)", "atoms_within_3.5_Å_of_the_moving_O_xyz": "O 0.00 0.00 0.00; Zn 0.34 0.93 1.56; In 0.36 0.27 -2.00; Zn -1.76 -0.81 1.10; O 1.19 -1.77 -1.54; O -1.44 0.97 2.06; Zn 2.55 0.87 -0.01; O -0.73 -2.50 0.74; O -1.10 2.03 -1.68; Zn -0.55 -2.57 -1.12; Zn 0.94 -2.18 1.63; O -1.62 -0.32 -2.51; O 2.01 1.71 -1.65; O 2.16 1.26 1.86; O 0.45 -0.84 3.01; In -2.92 0.83 -1.36", "imaginary_wavenumber_cm⁻¹": 135}, "end": {"it_is": "an oxide ion", "its_anions": [{"atom": "O", "its_metals_(and_how_many_O_each_has)": "Zn at 1.93 Å (3 O), Zn at 2.12 Å (5 O), In at 2.23 Å (6 O), In at 2.24 Å (6 O), Zn at 2.25 Å (5 O)", "Bader_charge_e": -1.29}]}, "end_over_the_start_eV": {"r²SCAN": 0.62, "HSE06": 0.74, "DD-PBE0": 0.77, "HISS": 0.88, "HSE06, relaxed": 0.73}, "barrier_eV": {"r²SCAN": 1.18, "HSE06": 1.25, "DD-PBE0": 1.27, "HISS": 1.37, "HSE06, relaxed": 1.25}, "barrier's_range_across_methods": {"eV": 0.19, "percent_of_their_mean": 15}, "zero-point_change_eV": -0.05, "rates": {"100 °C": {"prefactor_THz": 230.0, "log10_of_the_rate_per_second": {"r²SCAN": -1.6, "HSE06": -2.5, "DD-PBE0": -2.8, "HISS": -4.1, "HSE06, relaxed": -2.5}, "range_in_decades": 2.5}, "250 °C": {"prefactor_THz": 210.0, "log10_of_the_rate_per_second": {"r²SCAN": 2.9, "HSE06": 2.3, "DD-PBE0": 2.1, "HISS": 1.1, "HSE06, relaxed": 2.3}, "range_in_decades": 1.8}, "400 °C": {"prefactor_THz": 210.0, "log10_of_the_rate_per_second": {"r²SCAN": 5.5, "HSE06": 5.0, "DD-PBE0": 4.8, "HISS": 4.1, "HSE06, relaxed": 5.0}, "range_in_decades": 1.4}}, "notes": ["Much of the cell rearranges on the way, so its barrier and prefactor may depend strongly on the cell's size."]}], "barriers_of_the_other_hops_that_were_found,_in_r²SCAN_at_the_lower_cutoff_eV": [1.43, 1.64, 1.98]}, {"charge": "0", "start": {"it_is": "a peroxide ion", "bonds": ["O–O at 1.453 Å"], "its_anions": [{"atom": "O", "its_metals_(and_how_many_O_each_has)": "Ga at 2.04 Å (5 O), Zn at 2.13 Å (4 O), In at 2.27 Å (6 O)", "Bader_charge_e": -0.74}, {"atom": "O", "its_metals_(and_how_many_O_each_has)": "In at 2.16 Å (5 O), In at 2.20 Å (6 O)", "Bader_charge_e": -0.68}]}, "other_charges'_lowest_forms,_with_electrons_at_the_conduction_edge": {"−1": {"away_Å": 2.0, "over_this_start,_with_that_move_but_no_barrier_eV": {"r²SCAN": -0.41, "HSE06": -0.16, "DD-PBE0": -0.51, "HISS": -0.3, "HSE06, relaxed": -0.18}}, "−2": {"away_Å": 1.9, "over_this_start,_with_that_move_but_no_barrier_eV": {"r²SCAN": -1.25, "HSE06": -1.49, "DD-PBE0": -2.28, "HISS": -2.27, "HSE06, relaxed": -1.54}}}, "search": "36 relaxations at neighbouring places, 22 NEBs and 25 saddles, some of which may be the same", "hops": [{"hop": "the O–O bond passes to another pair of O", "saddles_on_the_way": 1, "film's_change": {"furthest_move": "O by 1.55 Å", "move_over_0.5_Å": "1 O, 2 Zn and 1 Ga", "bonds_broken": "1 Ga–O and 3 Zn–O", "bonds_made": "1 Ga–O and 4 Zn–O"}, "saddle": {"its_unstable_mode_moves_most": "O", "bonds": ["O–O at 1.883 Å", "O–O at 2.053 Å"], "its_anions": [{"atom": "O", "its_metals_(and_how_many_O_each_has)": "Ga at 2.01 Å (5 O), In at 2.26 Å (5 O), In at 2.26 Å (6 O)", "Bader_charge_e": -1.02}, {"atom": "O", "its_metals_(and_how_many_O_each_has)": "Zn at 2.01 Å (4 O), Zn at 2.05 Å (4 O), In at 2.10 Å (5 O)", "Bader_charge_e": -1.09}, {"atom": "O", "its_metals_(and_how_many_O_each_has)": "Zn at 2.04 Å (4 O), Ga at 2.07 Å (5 O), In at 2.35 Å (6 O)", "Bader_charge_e": -0.72}], "moving_O's_metals": "Zn at 2.04 Å (4 O), Ga at 2.07 Å (5 O), In at 2.35 Å (6 O)", "atoms_within_3.5_Å_of_the_moving_O_xyz": "O 0.00 0.00 0.00; O -0.08 -1.82 -0.46; Zn -2.01 0.22 0.26; O 0.12 1.88 0.82; Ga 1.64 -1.20 0.39; In 0.77 0.01 -2.22; O 2.43 -0.51 -1.11; Zn -0.02 0.00 2.76; O -1.83 0.02 2.10; O 1.72 -0.60 2.19; In -0.49 2.84 -0.94; O -1.28 -0.03 -2.77; O -2.38 1.80 -0.99; O -2.98 -0.93 -0.95; In -1.52 -2.12 -2.19; O 0.59 2.19 -2.61", "imaginary_wavenumber_cm⁻¹": 294}, "end": {"it_is": "a peroxide ion", "bonds": ["O–O at 1.495 Å"], "its_anions": [{"atom": "O", "its_metals_(and_how_many_O_each_has)": "Zn at 2.05 Å (4 O), Zn at 2.16 Å (4 O), In at 2.17 Å (6 O)", "Bader_charge_e": -0.75}, {"atom": "O", "its_metals_(and_how_many_O_each_has)": "Zn at 2.01 Å (5 O), Ga at 2.30 Å (5 O), In at 2.41 Å (6 O), In at 2.59 Å (6 O)", "Bader_charge_e": -0.72}]}, "end_over_the_start_eV": {"r²SCAN": 0.2, "HSE06": 0.35, "DD-PBE0": 0.39, "HISS": 0.54, "HSE06, relaxed": 0.36}, "barrier_eV": {"r²SCAN": 1.01, "HSE06": 1.55, "DD-PBE0": 1.65, "HISS": 2.07, "HSE06, relaxed": 1.56}, "barrier's_range_across_methods": {"eV": 1.06, "percent_of_their_mean": 68}, "zero-point_change_eV": -0.12, "rates": {"100 °C": {"prefactor_THz": 630.0, "log10_of_the_rate_per_second": {"r²SCAN": 1.2, "HSE06": -6.1, "DD-PBE0": -7.5, "HISS": -13.2, "HSE06, relaxed": -6.3}, "range_in_decades": 14.3}, "250 °C": {"prefactor_THz": 360.0, "log10_of_the_rate_per_second": {"r²SCAN": 4.8, "HSE06": -0.4, "DD-PBE0": -1.3, "HISS": -5.4, "HSE06, relaxed": -0.5}, "range_in_decades": 10.2}, "400 °C": {"prefactor_THz": 280.0, "log10_of_the_rate_per_second": {"r²SCAN": 6.9, "HSE06": 2.8, "DD-PBE0": 2.1, "HISS": -1.1, "HSE06, relaxed": 2.7}, "range_in_decades": 7.9}}}], "barriers_of_the_other_hops_that_were_found,_in_r²SCAN_at_the_lower_cutoff_eV": [1.42, 1.61, 1.65, 1.86, 1.88], "notes": ["In r²SCAN, HSE06, DD-PBE0, HISS and relaxed HSE06, another charge's lowest form lies under the top of every hop that was found, so it may sooner change its charge in a film that has free electrons. Doing so in place may take more."]}], "note_on_the_runs": "A run of rough relaxations has up to four, with the time of all and the steps of the longest.", "run_times": ["rough r²SCAN relaxations of a search, in our DFT code, 15 runs (169 atoms): 427 to 1,778 s each on 4 vCPUs (AMD EPYC, Intel Xeon).", "rough r²SCAN bands, with their saddles and descents, in our DFT code, 34 runs (169 atoms): 239 to 7,058 s each on 4 vCPUs (AMD EPYC, Intel Xeon).", "r²SCAN saddle search and single point, in our DFT code, 3 runs (169 atoms): 247 to 429 s each on 8 vCPUs (AMD EPYC).", "single points in HSE06, DD-PBE0, HISS, with the search for lower states, in our DFT code, 6 runs (169 atoms): 855 to 1,889 s each on 16 vCPUs (AMD EPYC, Intel Xeon).", "HSE06 saddle search and single point, in our DFT code, 3 runs (169 atoms): 717 to 2,322 s each on 16 vCPUs (AMD EPYC, Intel Xeon).", "r²SCAN relaxation and single point, in our DFT code, 3 runs (169 atoms): 238 to 251 s each on 8 vCPUs (AMD EPYC).", "HSE06 relaxation and single point, in our DFT code, 3 runs (169 atoms): 515 to 1,128 s each on 16 vCPUs (AMD EPYC, Intel Xeon).", "the whole cell's rough r²SCAN force constants, by finite differences, in our DFT code, 5 runs (169 atoms): 10,278 to 12,858 s each on 4 vCPUs (AMD EPYC)."]}